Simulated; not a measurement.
{"formula": "Ra2MgAs2", "space_group": "Ibam", "property": "Bader charges", "method": {"name": "r²SCAN+rVV10, with Bader's analysis of the density", "program": "our DFT code", "known_error": "In our tests on over 100 crystals, our DFT code's and VASP's mean charges of an element differed by 0.01 e in the median, and by about 0.3 e at most, in perchlorates, where our DFT code's match a calculation with all the electrons."}, "notes": ["A Bader charge is not an oxidation state: in a salt it's usually smaller, and in an alloy it also counts how the atoms share the space.", "Our own script averages the atoms' charges, and gives any maximum of the density on a bond between two like atoms of a non-metal or metalloid to those atoms.", "The values leave out spin–orbit coupling.", "The remaining notes are on the crystal's structure and ground state.", "Nearly all the compounds of Ra from which the hull is built are copies of like elements' compounds, so a missing competing phase is likelier than usual."], "caution": "The crystal's structure or ground state is in some doubt; see the notes after the results.", "values": {"mean_charges_e": {"Ra": 1.32, "Mg": 1.56, "As": -2.1}, "mean_basin_volumes_Å3": {"Ra": 34.8, "Mg": 6.8, "As": 46.3}}, "structure": {"cell": {"a": 7.274, "b": 13.795, "c": 6.738}, "sites": [["Ra", "8j", 0.1769, 0.3565, 0], ["Mg", "4a", 0, 0, 0.25], ["As", "8j", 0.2051, 0.1073, 0]], "relaxed_in": "r²SCAN+rVV10", "starting_structure": "a guess, made by putting other elements into another crystal's structure, with its cell estimated from like compounds, by learned potentials and a fit to DFT's volumes"}, "ground_state": {"method": "r²SCAN+rVV10", "program": "our DFT code", "energy_above_hull_meV_per_atom": 0, "magnetic_order": "none"}, "notes_on_the_results": {"notes": ["The remaining notes are on the crystal's structure and ground state.", "At its size, the gap in r²SCAN+rVV10 is typically 20 to 40% too narrow, by our tests, and can be under half the real one."]}, "run_times": {"this_property": ["Our DFT code, r²SCAN+rVV10 single point with Bader charges (10 atoms, 135 k-points): 57 s on 4 vCPUs (Intel Xeon)."]}}